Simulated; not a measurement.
{"formula": "Ca5In2Ge", "space_group": "I4/mcm", "property": "magnetic ground state among collinear orders", "method": {"name": "r²SCAN", "program": "dft", "known_error": "On metals with no moment on V to Ni or in an f shell in our tests, it told rightly whether a magnet has a net moment or is an antiferromagnet in 4 of 7, gave moments to 7 of 18 that have no magnetic order, and made weak magnets' moments several times too large. Its competing phases and elements may have used any of our builds. Put on one zero, their energies agreed within 0.13 meV per atom in nine of ten, but about one magnetic run in fifty ended in another state."}, "notes": ["The moments are spins alone, and a site's is that within a sphere whose radius is about 0.4 of its atom's shortest bond.", "A label such as Ca1 counts that element's sites, in the structure's order."], "caution": "Some of these results are doubtful; see the notes after them.", "structure": {"cell": {"a": 8.163, "c": 14.897}, "sites": [["Ca", "4c", 0, 0, 0], ["Ca", "16l", 0.176, 0.676, 0.1483], ["In", "8h", 0.3783, 0.8783, 0], ["Ge", "4a", 0, 0, 0.25]], "relaxed_in": "r²SCAN", "starting_structure": "a guess, made by putting other elements into a known structure and scaling its cell"}, "values": {"magnetic_order": "antiferromagnetic", "kind_of_order_is_decided_in_this_method": false, "net_moment_μB_per_formula_unit": 0.0, "site_moments_μB": {"Ca1": [0.06, -0.06], "Ca2": [0.04, -0.04], "In": [0.08, -0.08]}, "list_of_orders": [{"order": "the ground state's order", "energy_meV_per_magnetic_atom": -5.5}, {"order": "no moments", "energy_meV_per_magnetic_atom": 0}]}, "ground_state": {"method": "r²SCAN", "program": "dft", "energy_above_hull_meV_per_atom": 116}, "notes_on_the_results": {"notes": ["By their coarse meshes of k-points, the list's energies can be several meV off.", "The magnetic order is undecided, since the lowest states are too close to rank with confidence. The values are for one of them. Spins are parallel out to 7.31 Å, and opposed in all of the Ca1–Ca1 pairs at 7.45 Å and in all of the In–In pairs at 7.71 Å. The spins form alternating (001) layers, 7.4 Å apart. Only some starts reach its moments, and DFT often gives such a metal moments that the real one lacks, so this one's may not be real.", "This is the lowest state found from seven collinear starts. The list's distances and energies, per magnetic atom, are from rougher runs with fewer k-points, on the structure relaxed from parallel spins. With the two compared states relaxed and with the full k-points, this state lies 3.4 meV per magnetic atom below the state without moments. The atoms that count as magnetic here are 1/5 of the Ca and all of the In."]}}